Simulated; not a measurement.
{"formula": "Sc5Rh6Cu", "space_group": "Immm", "property": "plasma frequency and Fermi velocity", "method": {"name": "r²SCAN", "program": "The DFT code and BoltzTraP2 26.3.1", "known_error": "In our tests on 28 metals, its plasma frequencies missed the measured ones by 13% in the median and were mostly too high, most of all in the magnets Fe and FeSn, at 1.7 and 2.6 times the measured."}, "notes": ["BoltzTraP2 interpolated the bands from 1178 irreducible k-points. The sums over the Fermi surface are at 300 K, without spin–orbit coupling. The plasma frequency is Drude's, unscreened. All electrons are taken to have one mean free path λ, which isn't calculated. Correlations that make electrons heavier are left out."], "values": {"plasma_frequency_eV": 4.33, "rms_fermi_velocity_1e5_m_per_s": 6.24, "resistivity_times_mean_free_path_1e-16_ohm_m2": 17.0, "lowest_plasma_frequency_eV": 4.01, "highest_plasma_frequency_eV": 4.52, "resistivity_times_mean_free_path_along_best_axis_1e-16_ohm_m2": 15.7, "resistivity_times_mean_free_path_along_worst_axis_1e-16_ohm_m2": 19.7}, "structure": {"cell": {"a": 4.439, "b": 6.397, "c": 13.342}, "sites": [["Sc", "2a", 0, 0, 0], ["Sc", "4i", 0, 0, 0.3473], ["Sc", "4j", 0.5, 0, 0.1715], ["Rh", "4h", 0, 0.2584, 0.5], ["Rh", "8l", 0, 0.2492, 0.1661], ["Cu", "2d", 0.5, 0, 0.5]], "relaxed_in": "r²SCAN", "starting_structure": "a guess, made by putting other elements into another crystal's structure, and relaxing or resizing it with learned potentials"}, "ground_state": {"method": "r²SCAN", "program": "dft", "energy_above_hull_meV_per_atom": 0, "magnetic_order": "none"}, "notes_on_the_results": {"notes": ["The plasma frequency is 4.52 eV along b, 4.44 along a and 4.01 along c, with a root mean square of 4.33. On their own k-mesh, these sums have 0.29 states per eV and atom at the Fermi level.", "The resistivity times λ is 15.7 × 10⁻¹⁶ Ω m² along a, 16.1 along b and 19.7 along c, with a harmonic mean of 17.0."]}, "run_times": {"this_property": ["r²SCAN single point with band energies, 8 runs (12 atoms, 243 k-points): from 12 s (bands at 77 k-points) to 26 s (bands at 320 k-points) on 16 vCPUs (AMD EPYC), summing to 2.7 min.", "BoltzTraP2, band interpolation and Boltzmann transport, 4 runs (12 atoms, 6 bands): from 5 s (77 irreducible k-points) to 13 s (1,178 irreducible k-points) on 4 vCPUs (AMD EPYC), summing to 29 s.", "Together these used 45 vCPU-minutes."]}}